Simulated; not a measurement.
{"material": "Pbam Ca₂SnO₄(010) on P6₃mc GaN(0001)A", "family": "junctions of semiconductors and insulators", "design": {"substrate": "GaN", "film": "Ca2SnO4", "fit": 1}, "method": "One abrupt interface between two stoichiometric slabs in vacuum, at 0 K, with the film strained to the substrate. Indices are on the axes of each space group's standard setting. Each crystal was relaxed beforehand in r²SCAN+rVV10 in VASP. The learned potential PET-MAD ranked its faces and endings, and with D3 chose the arrangement, and but for magnetic metals and some other magnets set the film's thinning and inner displacements and each slab's far face, which DFT holds as they are. r²SCAN+rVV10 in our DFT code (PAW, 480 eV, dipole correction) relaxed up to 6 Å on each side of the interface, and the same atoms of each slab alone, for up to three pairs of endings. The values are those of the pair with the highest work of separation less the cost of its two cuts, which is the potential's less what the bare slabs gain in DFT. Band edges are those of the unstrained bulk crystals in HSE06, plus any spin–orbit shift from r²SCAN in VASP, lined up by the atoms' potentials in each slab's middle, and followed to the interface along any field there.", "check_against_measurements": {"summary": "The valence offsets were compared with published measurements on 103 pairs, whatever face was measured, and the conduction offsets on 40, many of them derived from measured gaps. They were 0.91 and 0.93 eV off (root mean square). Half of the valence offsets were within 0.38 eV, but 19 missed by over 1 eV, and the worst by 3.9 eV. Sorted afterwards, those with a face that is said to be made neutral by a partly filled plane, or with a warning of a field, did no better than predicting no change, and those with a gap of over 6 eV were about 1.2 eV off. The work and the dipole are unchecked. About a fifth of the library was added after this comparison: most of its magnets, ordered alloys and semimetals, every crystal of over 24 atoms, and those with Pr, Nd or a noble gas.", "properties": {"valence offset": {"bar": "missed, with a mean error in a change of 0.92 eV, against a bar of 0.35 and 1.76 for predicting no change", "least_change_taken_as_resolved": "0.95 eV"}, "conduction offset": {"bar": "missed, with a mean error in a change of 0.70 eV, against a bar of 0.35 and 1.42 for predicting no change", "least_change_taken_as_resolved": "0.95 eV"}}}, "warnings": ["Nothing tests how far the two crystals would react in time, or whether this interface could be grown. Other faces, endings or oxygen contents can give very different values."], "caution": "Some of these results are doubtful; see the notes after them.", "substrate": {"formula": "GaN", "space_group": "P6_3mc", "lattice_lengths_A": [3.182, 3.182, 5.183], "face": "(0001)A", "cells_in_the_ending": 4, "outer_planes_before_relaxing": "Ga₃, N₄ at 0.6 Å, Ga₄ at 2.6 Å", "on_the_relaxed_bare_face": "each element's outermost atom lies at a depth of 0.0 Å for Ga and 0.3 Å for N", "hse06_gap_eV": 3.2, "r2scan_rvv10_gap_without_spin_orbit_coupling_eV": 2.32, "spin_orbit_coupling_included": true, "bare_ionisation_energy_eV": 5.61, "bare_electron_affinity_eV": 2.41}, "film": {"formula": "Ca2SnO4", "space_group": "Pbam", "lattice_lengths_A": [5.748, 9.68, 3.268], "face": "(010)", "cells_in_the_ending": 1, "outer_planes_before_relaxing": "CaO, CaO at 1.3 Å, O at 2.6 Å", "on_the_relaxed_bare_face": "each element's outermost atom lies at a depth of 0.0 Å for O, 0.0 Å for Ca and 3.0 Å for Sn", "note": "The lattice lengths are the unstrained crystal's, and the bare levels the strained film's.", "hse06_gap_eV": 4.47, "r2scan_rvv10_gap_without_spin_orbit_coupling_eV": 3.46, "spin_orbit_coupling_included": true, "bare_ionisation_energy_eV": 5.78, "bare_electron_affinity_eV": 1.31}, "fit": "2 cells of Ca₂SnO₄(010) on 4 of GaN(0001)A, with [101] along [11-20], in 35.1 Å² and 128 atoms; the film is strained by −2.6% and −4.1% in the plane and +3.7% along its normal", "values": {"valence_offset_eV": -1.24, "conduction_offset_eV": 0.04, "work_of_separation_J_per_m2": 2.72, "shortest_distance_across_A": 1.88, "interface_dipole_eV": -1.07, "alignment": "between types I and II, as the two conduction edges are nearly level"}, "standard_errors": {"valence_offset_eV": 0.07, "conduction_offset_eV": 0.07, "interface_dipole_eV": 0.07}, "definitions": {"valence_offset_eV": "The film's valence edge less the substrate's.", "conduction_offset_eV": "The film's conduction edge less the substrate's.", "work_of_separation_J_per_m2": "The energy to part the interface into two relaxed slabs, with the film still strained.", "shortest_distance_across_A": "The shortest distance between an atom of the substrate and one of the film.", "interface_dipole_eV": "How far joining raises the film's levels against the substrate's, from where a common vacuum level puts them.", "standard_errors": "Rough allowances for tied endings, a field in a slab, charge in r²SCAN's bands or a semimetal's gap on the k-mesh. They aren't statistical, and leave out the method's own error."}, "search": ["the learned potential PET-MAD, with D3's dispersion, relaxed 96 placings of 6 pairs of endings, and has a work of separation of 2.80 J/m² for this one", "GaN(0001)A is made neutral by a partly filled outer plane, and ends, before relaxing and in 4 cells of its face, in Ga₃, N₄ at 0.6 Å, Ga₄ at 2.6 Å", "Ca₂SnO₄ ends, before relaxing and in one cell of its face, in CaO, CaO at 1.3 Å, O at 2.6 Å"], "other_endings": ["in the same DFT with Ca₂SnO₄ ending in CaO, O at 1.4 Å, Sn at 1.9 Å, O at 2.3 Å, which ranks 0.15 J/m² behind: valence offset −0.62 eV, conduction offset +0.65 eV, dipole −0.55 eV and work of separation 2.58 J/m², with a bare ionisation energy of 5.69 eV for Ca₂SnO₄ and O–Ga nearest across (its joined cell's furthest atom, of Ca, moved 0.96 Å; less sure, for a field in a slab, next to no gap in the joined cell and states deep in a bare slab's gap)", "in the same DFT with GaN ending in N, Ga₄ at 2.0 Å, N₄ at 2.6 Å, which ranks 0.52 J/m² behind: valence offset −1.62 eV, conduction offset −0.34 eV, dipole −3.39 eV and work of separation 1.87 J/m², with a bare ionisation energy of 7.56 eV for GaN and O–Ga nearest across (its joined cell's furthest atom, of N, moved 1.73 Å; less sure, for next to no gap in the joined cell, states deep in a bare slab's gap, a rearranged joined cell and a rearranged bare slab)"], "bonding": "shortest distance across 1.88 Å (O–Ga, the film's atom first); contacts within 1.17 times their covalent radii and 0.7 Å of both atoms' shortest: O–Ga 5.7 per nm² at 1.88 Å, Ca–N 8.6 per nm² at 2.32–2.46 Å, Ca–Ga 2.9 per nm² at 2.84 Å", "structure": {"cell_A": [[6.365, 0.0, 0.0], [-3.182, 5.512, 0.0], [0.0, 0.0, 57.6]], "symbols": "Ga N N N N Ga Ga Ga Ga N N N N Ga Ga Ga Ga N N N N Ga Ga Ga Ga N N N N Ga Ga Ga Ga N N N N Ga Ga Ga Ga N N N N Ga Ga Ga Ga N N N N Ga Ga Ga Ga N N N N Ga Ga Ga Ga N N N N Ga Ga Ga O Sn O Ca O O Ca O Sn O Ca O O Ca O Sn O Ca O O Ca O Sn O Ca O O Ca O Sn O Ca O O Ca O Sn O Ca O O Ca O Sn O Ca O O Ca O Sn O Ca O O Ca", "substrate_atoms": 72, "positions_from_the_learned_potential_A": [[3.21, 3.67, 6.95], [4.77, 0.92, 9.03], [3.18, 3.67, 8.88], [1.59, 0.92, 9.03], [-0.0, 3.67, 9.03], [1.57, 4.61, 9.48], [3.18, 1.81, 9.48], [-1.56, 4.61, 9.48], [-0.0, 1.84, 9.43], [1.6, 4.59, 11.48], [3.18, 1.85, 11.49], [-1.6, 4.59, 11.49], [0.0, 1.84, 11.49], [4.78, 0.92, 12.06], [3.18, 3.67, 12.08], [1.59, 0.92, 12.06], [0.0, 3.67, 12.06], [4.77, 0.92, 14.04], [3.18, 3.67, 14.04], [1.59, 0.92, 14.04], [-0.0, 3.67, 14.04], [1.59, 4.59, 14.68], [3.18, 1.84, 14.68], [-1.59, 4.59, 14.68], [-0.0, 1.84, 14.68], [1.59, 4.59, 16.63], [3.18, 1.84, 16.63], [-1.59, 4.59, 16.63], [-0.0, 1.84, 16.63], [4.77, 0.92, 17.27], [3.18, 3.67, 17.27], [1.59, 0.92, 17.27], [-0.0, 3.67, 17.27], [4.77, 0.92, 19.22], [3.18, 3.67, 19.22], [1.59, 0.92, 19.22], [-0.0, 3.67, 19.22], [1.59, 4.59, 19.86], [3.18, 1.84, 19.86], [-1.59, 4.59, 19.86], [-0.0, 1.84, 19.86], [1.59, 4.59, 21.82], [3.18, 1.84, 21.82], [-1.59, 4.59, 21.82], [-0.0, 1.84, 21.82], [4.77, 0.92, 22.45], [3.18, 3.67, 22.45], [1.59, 0.92, 22.45], [-0.0, 3.67, 22.45], [4.77, 0.92, 24.41], [3.18, 3.67, 24.41], [1.59, 0.92, 24.41], [-0.0, 3.67, 24.41], [1.59, 4.59, 25.05], [3.18, 1.84, 25.05], [-1.59, 4.59, 25.05], [-0.0, 1.84, 25.05], [1.58, 4.59, 26.97], [3.21, 1.85, 27.05], [-1.6, 4.59, 26.97], [-0.01, 1.83, 26.97], [4.83, 0.86, 27.67], [3.16, 3.75, 27.67], [1.57, 0.91, 27.57], [-0.0, 3.67, 27.66], [4.8, 0.87, 29.66], [3.16, 3.73, 29.65], [1.61, 0.93, 29.53], [-0.06, 3.64, 29.52], [3.26, 1.88, 29.6], [-1.57, 4.58, 30.16], [-0.0, 1.86, 30.16], [4.46, 2.56, 50.65], [-1.7, 4.51, 50.05], [1.81, 1.03, 49.73], [3.37, 1.93, 48.42], [-2.36, 4.13, 48.18], [1.63, 2.76, 47.06], [0.99, 0.56, 46.89], [4.18, 2.4, 45.56], [2.26, 3.13, 45.15], [1.93, 1.1, 44.7], [-1.24, 2.93, 43.35], [2.89, 3.48, 43.24], [0.51, 2.1, 42.04], [2.74, 1.55, 41.93], [4.31, 2.48, 40.58], [-1.72, 4.51, 40.13], [1.79, 1.02, 39.69], [3.37, 1.95, 38.33], [-2.35, 4.15, 38.23], [1.63, 2.77, 37.03], [0.99, 0.57, 36.93], [4.17, 2.4, 35.56], [2.25, 3.15, 35.13], [1.91, 1.1, 34.64], [-1.15, 3.01, 33.3], [2.87, 3.49, 33.21], [0.4, 2.05, 31.98], [2.53, 1.46, 32.32], [2.87, 5.32, 50.65], [-0.11, 1.76, 50.05], [0.22, 3.78, 49.73], [1.78, 4.69, 48.42], [-0.77, 1.38, 48.18], [3.22, 0.01, 47.06], [-0.6, 3.31, 46.89], [2.59, 5.15, 45.56], [3.85, 0.37, 45.15], [0.34, 3.86, 44.7], [0.35, 0.17, 43.35], [4.48, 0.72, 43.24], [-1.08, 4.86, 42.04], [1.14, 4.31, 41.93], [2.72, 5.24, 40.58], [-0.13, 1.75, 40.13], [0.2, 3.78, 39.69], [1.78, 4.7, 38.33], [-0.76, 1.4, 38.23], [3.21, 0.03, 37.03], [-0.61, 3.32, 36.93], [2.59, 5.17, 35.58], [3.85, 0.38, 35.13], [0.32, 3.86, 34.79], [0.23, 0.13, 33.39], [4.46, 0.74, 33.2], [-1.2, 4.83, 31.98], [1.36, 4.46, 31.13]], "relaxed_positions_A": [[3.21, 3.67, 6.95], [4.77, 0.92, 9.03], [3.18, 3.67, 8.88], [1.59, 0.92, 9.03], [-0.0, 3.67, 9.03], [1.57, 4.61, 9.48], [3.18, 1.81, 9.48], [-1.56, 4.61, 9.48], [-0.0, 1.84, 9.43], [1.6, 4.59, 11.48], [3.18, 1.85, 11.49], [-1.6, 4.59, 11.49], [0.0, 1.84, 11.49], [4.78, 0.92, 12.06], [3.18, 3.67, 12.08], [1.59, 0.92, 12.06], [0.0, 3.67, 12.06], [4.77, 0.92, 14.04], [3.18, 3.67, 14.04], [1.59, 0.92, 14.04], [0.0, 3.67, 14.04], [1.59, 4.59, 14.68], [3.18, 1.84, 14.68], [-1.59, 4.59, 14.68], [0.0, 1.84, 14.68], [1.59, 4.59, 16.63], [3.18, 1.84, 16.63], [-1.59, 4.59, 16.63], [0.0, 1.84, 16.63], [4.77, 0.92, 17.27], [3.18, 3.67, 17.27], [1.59, 0.92, 17.27], [0.0, 3.67, 17.27], [4.77, 0.92, 19.22], [3.18, 3.67, 19.22], [1.59, 0.92, 19.22], [0.0, 3.67, 19.22], [1.59, 4.59, 19.86], [3.18, 1.84, 19.86], [-1.59, 4.59, 19.86], [0.0, 1.84, 19.86], [1.59, 4.59, 21.82], [3.18, 1.84, 21.82], [-1.59, 4.59, 21.82], [0.0, 1.84, 21.82], [4.77, 0.92, 22.45], [3.18, 3.67, 22.45], [1.59, 0.92, 22.45], [0.0, 3.67, 22.45], [4.77, 0.92, 24.41], [3.18, 3.67, 24.41], [1.59, 0.92, 24.41], [0.0, 3.67, 24.41], [1.59, 4.59, 25.05], [3.18, 1.84, 25.05], [-1.59, 4.59, 25.05], [0.0, 1.84, 25.05], [1.58, 4.59, 26.98], [3.2, 1.85, 27.06], [-1.6, 4.59, 26.98], [-0.01, 1.83, 26.98], [4.83, 0.86, 27.67], [3.16, 3.75, 27.67], [1.57, 0.9, 27.57], [-0.0, 3.67, 27.66], [4.8, 0.87, 29.66], [3.15, 3.72, 29.66], [1.6, 0.92, 29.53], [-0.07, 3.64, 29.53], [3.25, 1.88, 29.58], [-1.57, 4.58, 30.16], [0.0, 1.86, 30.16], [4.47, 2.56, 50.66], [-1.7, 4.51, 50.06], [1.81, 1.03, 49.74], [3.37, 1.93, 48.42], [-2.36, 4.13, 48.19], [1.63, 2.76, 47.07], [0.99, 0.56, 46.9], [4.18, 2.4, 45.57], [2.26, 3.13, 45.16], [1.93, 1.1, 44.71], [-1.24, 2.93, 43.36], [2.89, 3.48, 43.25], [0.51, 2.1, 42.05], [2.74, 1.55, 41.94], [4.32, 2.48, 40.59], [-1.72, 4.51, 40.14], [1.8, 1.02, 39.7], [3.37, 1.95, 38.34], [-2.35, 4.15, 38.23], [1.64, 2.77, 37.04], [0.99, 0.57, 36.94], [4.17, 2.41, 35.57], [2.26, 3.15, 35.13], [1.92, 1.11, 34.64], [-1.13, 3.02, 33.32], [2.88, 3.5, 33.21], [0.41, 2.06, 31.98], [2.56, 1.47, 32.31], [2.88, 5.32, 50.66], [-0.11, 1.76, 50.06], [0.22, 3.78, 49.74], [1.78, 4.69, 48.42], [-0.77, 1.38, 48.19], [3.22, 0.01, 47.07], [-0.6, 3.31, 46.9], [2.59, 5.15, 45.57], [3.85, 0.37, 45.16], [0.34, 3.86, 44.71], [0.35, 0.17, 43.36], [4.49, 0.73, 43.25], [-1.08, 4.86, 42.05], [1.15, 4.31, 41.94], [2.73, 5.24, 40.59], [-0.13, 1.75, 40.14], [0.2, 3.78, 39.7], [1.78, 4.7, 38.34], [-0.76, 1.4, 38.23], [3.22, 0.03, 37.04], [-0.61, 3.32, 36.93], [2.6, 5.17, 35.59], [3.86, 0.38, 35.13], [0.33, 3.86, 34.79], [0.25, 0.14, 33.39], [4.47, 0.75, 33.21], [-1.19, 4.84, 31.98], [1.35, 4.45, 31.17]], "largest_force_eV_per_A": 0.026}, "notes_on_the_results": {"warnings": ["The slab of GaN carries a field, by which its levels are put 0.44 eV lower at the interface than in its middle. The values are less sure for that.", "Alone, the slab of GaN has states deep in its gap, as a face that isn't fully reconstructed does. Its bare levels, the dipole and the work may therefore be far from a real surface's, and so may the line-up where the crystals hardly bond.", "In the slab of Ca₂SnO₄, the elements' potentials have shifted from the bulk's by amounts that differ by 0.31 eV, and their mean places its edges.", "The joined cell has next to no gap in r²SCAN, so the offsets depend on how the states there are filled."]}, "run_times": ["structure search with the learned potential PET-MAD and D3 (128 atoms): 410 s on 16 vCPUs (AMD EPYC).", "r²SCAN+rVV10 potentials and edges of a bulk crystal in our DFT code, 2 runs (4 to 14 atoms): 6 to 17 s each on 16 vCPUs (Intel Xeon).", "HSE06 band edges of a bulk crystal in our DFT code, 2 runs (4 to 14 atoms): 9 to 13 s each on 16 vCPUs (AMD EPYC, Intel Xeon).", "r²SCAN+rVV10 relaxation of a slab in our DFT code, 7 runs (56 to 128 atoms): 80 to 695 s each on 16 vCPUs (AMD EPYC).", "r²SCAN+rVV10 single point of a slab in our DFT code, 7 runs (56 to 128 atoms): 36 to 160 s each on 16 vCPUs (AMD EPYC, Intel Xeon)."]}